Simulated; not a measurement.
{"series": "Selective deposition: HfCp₂Cl₂ [dichlorobis(cyclopentadienyl)hafnium] on a layer of Hacac [acetylacetone (enol)] on each surface", "what_changes": "the surface", "about": "These values are gathered from the members' own records, and the series may have further members that aren't given here. A pair of members is compared in the methods that have both. The methods disagree on it if two put it in opposite orders, each by more than any stated margin, and it's otherwise too close to tell if one is within that margin. Signs are counted likewise. A percentage is null where the mean size is within the margin. Agreement between methods doesn't show that they're right.", "quantities": [{"quantity": "the whole precursor's adsorption energy on the full layer, in eV", "methods_and_checks": ["Plane-wave PAW DFT on slabs in the DFT code. Learned potentials proposed the structures, r²SCAN+rVV10 converged them, and any other method is a single point on those. Energies have no zero-point terms. Each member has the fastest of its searched reactions, by transition-state theory at 250 °C and 10 Pa, so the sort can change along the series. A product can fall back until its by-product leaves, or until a further step uses it up, which is assumed to take a second. An H atom that splits off an arriving molecule on a metal is assumed not to return. The layer is one packing in a small periodic cell, on an ideal slab, and a missing molecule repeats in every cell. A real layer has a range of gaps, and boundaries and dirt, and can spread aside to make room. A co-reactant can also change it, as by hydrolysing a silane's remaining ligands. So these numbers don't say whether a real film grows. No barrier in a layer has been checked against a measurement. Forty cases on layers were searched again, from another seed and with twice the effort. In r²SCAN+rVV10, 76 bound states moved by 0.06 eV on average (5% of the binding), and three were lower by 0.2 to 0.9 eV. 126 reactions' tops moved by 0.15 eV (13% of their mean distance from the gas's level): 12 were lower by 0.2 to 1.3 eV, and 14 higher by 0.2 to 1.0. So the fastest rate at 250 °C moved over a hundredfold on 17 of 75 faces. Both searches share their potentials and their rules for sites, and can miss the same path. These are calculated steps on ideal slabs, and no forecast of whether or where a film grows, even where the methods agree. A rule that we built on such steps called 22 of 50 published cases of selective deposition rightly (44%), where always saying “no selectivity” gets 25."], "members": [{"member": "amorphous HfO₂ with 6.7 OH per nm²", "r²SCAN+rVV10": -0.68, "rev-vdW-DF2": -0.62, "optB88-vdW": -0.94, "HSE06-D3(BJ)": -0.81, "ωB97M-V": -0.82}, {"member": "amorphous Si₃N₄ with 4.3 NH₂ and 4.3 NH per nm²", "r²SCAN+rVV10": -0.73, "rev-vdW-DF2": -0.7, "optB88-vdW": -0.95, "HSE06-D3(BJ)": -0.81}, {"member": "bare Ru(0001)", "r²SCAN+rVV10": -0.96, "rev-vdW-DF2": -0.84, "optB88-vdW": -1.12}, {"member": "bare W(110)", "r²SCAN+rVV10": -0.54, "rev-vdW-DF2": -0.45, "optB88-vdW": -0.66}]}, {"quantity": "the energy of the fastest reaction's top on the full layer, from the reactants, in eV", "methods_and_checks": ["Plane-wave PAW DFT on slabs in the DFT code. Learned potentials proposed the structures, r²SCAN+rVV10 converged them, and any other method is a single point on those. Energies have no zero-point terms. Each member has the fastest of its searched reactions, by transition-state theory at 250 °C and 10 Pa, so the sort can change along the series. A product can fall back until its by-product leaves, or until a further step uses it up, which is assumed to take a second. An H atom that splits off an arriving molecule on a metal is assumed not to return. The layer is one packing in a small periodic cell, on an ideal slab, and a missing molecule repeats in every cell. A real layer has a range of gaps, and boundaries and dirt, and can spread aside to make room. A co-reactant can also change it, as by hydrolysing a silane's remaining ligands. So these numbers don't say whether a real film grows. No barrier in a layer has been checked against a measurement. Forty cases on layers were searched again, from another seed and with twice the effort. In r²SCAN+rVV10, 76 bound states moved by 0.06 eV on average (5% of the binding), and three were lower by 0.2 to 0.9 eV. 126 reactions' tops moved by 0.15 eV (13% of their mean distance from the gas's level): 12 were lower by 0.2 to 1.3 eV, and 14 higher by 0.2 to 1.0. So the fastest rate at 250 °C moved over a hundredfold on 17 of 75 faces. Both searches share their potentials and their rules for sites, and can miss the same path. These are calculated steps on ideal slabs, and no forecast of whether or where a film grows, even where the methods agree. A rule that we built on such steps called 22 of 50 published cases of selective deposition rightly (44%), where always saying “no selectivity” gets 25."], "members": [{"member": "amorphous HfO₂ with 6.7 OH per nm²", "note": "[C₅H₇O₂]* + HfCp₂Cl₂ → Cl* + [C₅H₇O₂]Hf(C₅H₅)₂Cl*, where the inhibitor's group is in square brackets. Its top is a constrained structure, and no saddle. Somewhere on its path other bonds changed too, or an inhibitor was pushed up.", "r²SCAN+rVV10": 1.49, "rev-vdW-DF2": 1.61, "optB88-vdW": 1.25, "HSE06-D3(BJ)": 1.47, "ωB97M-V": 1.28}, {"member": "amorphous Si₃N₄ with 4.3 NH₂ and 4.3 NH per nm²", "note": "[C₅H₇O₂]* + HfCp₂Cl₂ → Cl* + [C₅H₇O₂]Hf(C₅H₅)₂Cl, where the inhibitor's group is in square brackets. Its top is a constrained structure, and no saddle.", "r²SCAN+rVV10": 5.01, "rev-vdW-DF2": 4.99, "optB88-vdW": 4.73, "HSE06-D3(BJ)": 5.07}, {"member": "bare Ru(0001)", "note": "[C₅H₇O₂]* + HfCp₂Cl₂ → Cl* + [C₅H₇O₂]Hf(C₅H₅)₂Cl*, where the inhibitor's group is in square brackets.", "r²SCAN+rVV10": 0.03, "rev-vdW-DF2": 0.2, "optB88-vdW": -0.03}]}, {"quantity": "the whole precursor's adsorption energy on the layer with one molecule missing, in eV", "methods_and_checks": ["Plane-wave PAW DFT on slabs in the DFT code. Learned potentials proposed the structures, r²SCAN+rVV10 converged them, and any other method is a single point on those. Energies have no zero-point terms. Each member has the fastest of its searched reactions, by transition-state theory at 250 °C and 10 Pa, so the sort can change along the series. A product can fall back until its by-product leaves, or until a further step uses it up, which is assumed to take a second. An H atom that splits off an arriving molecule on a metal is assumed not to return. The layer is one packing in a small periodic cell, on an ideal slab, and a missing molecule repeats in every cell. A real layer has a range of gaps, and boundaries and dirt, and can spread aside to make room. A co-reactant can also change it, as by hydrolysing a silane's remaining ligands. So these numbers don't say whether a real film grows. No barrier in a layer has been checked against a measurement. Forty cases on layers were searched again, from another seed and with twice the effort. In r²SCAN+rVV10, 76 bound states moved by 0.06 eV on average (5% of the binding), and three were lower by 0.2 to 0.9 eV. 126 reactions' tops moved by 0.15 eV (13% of their mean distance from the gas's level): 12 were lower by 0.2 to 1.3 eV, and 14 higher by 0.2 to 1.0. So the fastest rate at 250 °C moved over a hundredfold on 17 of 75 faces. Both searches share their potentials and their rules for sites, and can miss the same path. These are calculated steps on ideal slabs, and no forecast of whether or where a film grows, even where the methods agree. A rule that we built on such steps called 22 of 50 published cases of selective deposition rightly (44%), where always saying “no selectivity” gets 25."], "members": [{"member": "amorphous HfO₂ with 6.7 OH per nm²", "r²SCAN+rVV10": -0.68, "rev-vdW-DF2": -0.59, "optB88-vdW": -0.85, "HSE06-D3(BJ)": -0.76, "ωB97M-V": -0.78}, {"member": "amorphous Si₃N₄ with 4.3 NH₂ and 4.3 NH per nm²", "r²SCAN+rVV10": -0.96, "rev-vdW-DF2": -0.91, "optB88-vdW": -1.27, "HSE06-D3(BJ)": -1.0, "ωB97M-V": -1.11}, {"member": "bare Ru(0001)", "r²SCAN+rVV10": -1.16, "rev-vdW-DF2": -0.89, "optB88-vdW": -1.13}, {"member": "bare W(110)", "r²SCAN+rVV10": -2.06, "rev-vdW-DF2": -1.7, "optB88-vdW": -1.64}]}, {"quantity": "the energy of the fastest reaction's top on the layer with one molecule missing, from the reactants, in eV", "methods_and_checks": ["Plane-wave PAW DFT on slabs in the DFT code. Learned potentials proposed the structures, r²SCAN+rVV10 converged them, and any other method is a single point on those. Energies have no zero-point terms. Each member has the fastest of its searched reactions, by transition-state theory at 250 °C and 10 Pa, so the sort can change along the series. A product can fall back until its by-product leaves, or until a further step uses it up, which is assumed to take a second. An H atom that splits off an arriving molecule on a metal is assumed not to return. The layer is one packing in a small periodic cell, on an ideal slab, and a missing molecule repeats in every cell. A real layer has a range of gaps, and boundaries and dirt, and can spread aside to make room. A co-reactant can also change it, as by hydrolysing a silane's remaining ligands. So these numbers don't say whether a real film grows. No barrier in a layer has been checked against a measurement. Forty cases on layers were searched again, from another seed and with twice the effort. In r²SCAN+rVV10, 76 bound states moved by 0.06 eV on average (5% of the binding), and three were lower by 0.2 to 0.9 eV. 126 reactions' tops moved by 0.15 eV (13% of their mean distance from the gas's level): 12 were lower by 0.2 to 1.3 eV, and 14 higher by 0.2 to 1.0. So the fastest rate at 250 °C moved over a hundredfold on 17 of 75 faces. Both searches share their potentials and their rules for sites, and can miss the same path. These are calculated steps on ideal slabs, and no forecast of whether or where a film grows, even where the methods agree. A rule that we built on such steps called 22 of 50 published cases of selective deposition rightly (44%), where always saying “no selectivity” gets 25."], "members": [{"member": "amorphous HfO₂ with 6.7 OH per nm²", "note": "[C₅H₇O₂]* + HfCp₂Cl₂ → Cl* + [C₅H₇O₂]Hf(C₅H₅)₂Cl*, where the inhibitor's group is in square brackets. Somewhere on its path other bonds changed too, or an inhibitor was pushed up.", "r²SCAN+rVV10": 0.57, "rev-vdW-DF2": 0.61, "optB88-vdW": 0.28, "HSE06-D3(BJ)": 0.32, "ωB97M-V": 0.45}, {"member": "amorphous Si₃N₄ with 4.3 NH₂ and 4.3 NH per nm²", "note": "N–H* + HfCp₂Cl₂ → N–Hf(C₅H₅)₂Cl* + HCl. Its top is a constrained structure, and no saddle. Its products apart lie higher still.", "r²SCAN+rVV10": 1.77, "rev-vdW-DF2": 1.91, "optB88-vdW": 1.54, "HSE06-D3(BJ)": 1.79, "ωB97M-V": 1.56}, {"member": "bare Ru(0001)", "note": "HfCp₂Cl₂ → C₁₀H₉Cl₂Hf* + H*, by C–H scission.", "r²SCAN+rVV10": -0.3, "rev-vdW-DF2": 0.01, "optB88-vdW": -0.12}, {"member": "bare W(110)", "note": "No further reaction was searched, since in the learned potential the precursor reacts freely with the face itself. The products of scission of its Hf–Cl bond didn't keep their bonds as DFT relaxed them."}]}]}